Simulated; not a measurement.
{"material": "Fd-3m Si(100) on Cmcm InPO₄(011)", "family": "junctions of semiconductors and insulators", "design": {"substrate": "InPO4", "film": "Si", "fit": 1}, "method": "One abrupt interface between two stoichiometric slabs in vacuum, at 0 K, with the film strained to the substrate. Each crystal was relaxed beforehand in r²SCAN+rVV10 in VASP. The learned potential PET-MAD ranked its faces and endings, and with D3 chose the arrangement, and but for a ferromagnet set the film's thinning and inner displacements and each slab's far face, which DFT holds as they are. r²SCAN+rVV10 in our DFT code (PAW, 480 eV, dipole correction) relaxed up to 6 Å on each side of the interface, and the same atoms of each slab alone, for up to three pairs of endings. The values are those of the pair with the highest work of separation less what its two cuts cost in the potential. Band edges are those of the unstrained bulk crystals in HSE06, plus any spin–orbit shift from r²SCAN in VASP, lined up by the atoms' potentials in each slab's middle, and followed to the interface along any field there.", "check_against_measurements": {"summary": "The valence offsets were compared with published measurements on 103 pairs, whatever face was measured, and the conduction offsets on 40, many of them derived from measured gaps. They were 0.91 and 0.93 eV off (root mean square). Half of the valence offsets were within 0.38 eV, but 19 missed by over 1 eV, and the worst by 3.9 eV. Sorted afterwards, those with a face that is said to be made neutral by a partly filled plane, or with a warning of a field, did no better than predicting no change, and those with a gap of over 6 eV were about 1.2 eV off. The work and the dipole are unchecked. About a fifth of the library was added after this comparison: most of its magnets, ordered alloys and semimetals, every crystal of over 24 atoms, and those with Pr, Nd or a noble gas.", "properties": {"valence offset": {"bar": "missed, with a mean error in a change of 0.92 eV, against a bar of 0.35 and 1.76 for predicting no change", "least_change_taken_as_resolved": "0.95 eV"}, "conduction offset": {"bar": "missed, with a mean error in a change of 0.70 eV, against a bar of 0.35 and 1.42 for predicting no change", "least_change_taken_as_resolved": "0.95 eV"}}}, "known_limit": "Our DFT code often warns that a k-mesh, which is shifted off Γ, lacks the crystal's symmetry. For 107 bulk crystals with that warning, the HSE06 gaps were within 0.1 eV of VASP's. Its effect on the slabs is untested. A slab of diamond, Si, Ge or a Si–Ge alloy has its far face, away from the interface, capped with hydrogen, which the counts of atoms include.", "warnings": ["Nothing tests whether the two crystals would react, or whether this interface could be grown. Other faces, endings or oxygen contents can give very different values."], "caution": "Some of these results are doubtful; see the notes after them.", "substrate": {"formula": "InPO4", "space_group": "Cmcm", "lattice_lengths_A": [5.329, 7.944, 6.783], "face": "(011)", "cells_in_the_ending": 1, "outer_planes_before_relaxing": "O₄, P at 0.6 Å, In₂ at 1.1 Å, P at 1.7 Å", "hse06_gap_eV": 4.53, "spin_orbit_coupling_included": true, "bare_ionisation_energy_eV": 9.28, "bare_electron_affinity_eV": 4.75}, "film": {"formula": "Si", "space_group": "Fd-3m", "lattice_lengths_A": [5.431, 5.431, 5.431], "face": "(100)", "cells_in_the_ending": 1, "outer_planes_before_relaxing": "Si, Si at 1.4 Å, Si at 2.7 Å", "hse06_gap_eV": 1.12, "spin_orbit_coupling_included": false, "bare_ionisation_energy_eV": 5.22, "bare_electron_affinity_eV": 4.11}, "fit": "4 cells of Si(100) on 1 of InPO₄(011), with [001] along [100], in 55.7 Å² and 160 atoms; the film is strained by −1.9% and −3.8% in the plane and +2.5% along its normal", "values": {"valence_offset_eV": 2.89, "conduction_offset_eV": -0.52, "work_of_separation_J_per_m2": 1.98, "shortest_distance_across_A": 1.68, "interface_dipole_eV": -1.16, "alignment": "straddling (type I), with the lower conduction edge in Si and the higher valence edge in Si"}, "standard_errors": {}, "definitions": {"valence_offset_eV": "The film's valence edge less the substrate's.", "conduction_offset_eV": "The film's conduction edge less the substrate's.", "work_of_separation_J_per_m2": "The energy to part the interface into two relaxed slabs, with the film still strained.", "shortest_distance_across_A": "The shortest distance between an atom of the substrate and one of the film.", "interface_dipole_eV": "How far joining raises the film's levels against the substrate's, from where a common vacuum level puts them."}, "search": ["the learned potential PET-MAD, with D3's dispersion, relaxed 32 placings, and has a work of separation of 2.06 J/m² for this one", "InPO₄ ends, before relaxing and in one cell of its face, in O₄, P at 0.6 Å, In₂ at 1.1 Å, P at 1.7 Å", "Si ends, before relaxing and in one cell of its face, in Si, Si at 1.4 Å, Si at 2.7 Å"], "other_endings": [], "bonding": "shortest distance across 1.68 Å (Si–O, the film's atom first); contacts within 1.17 times their covalent radii and 0.7 Å of both atoms' shortest: Si–O 3.6 per nm² at 1.68–1.69 Å, Si–In 3.6 per nm² at 2.52–2.61 Å", "structure": {"cell_A": [[5.329, 0.0, 0.0], [0.0, 10.446, 0.0], [0.0, 0.0, 56.0]], "symbols": "O O O O P In In P O O O O O O O O P In In P O O O O O O O O P In In P O O O O O O O O P In In P O O O O O O O O P In In P O O O O O O O O P In In P O O O O O O O O P In In P O O O O Si Si Si Si Si Si Si Si Si Si Si Si Si Si Si Si Si H H Si Si Si Si Si Si Si Si Si Si Si Si Si Si Si Si Si H H Si Si Si Si Si Si Si Si Si Si Si Si Si Si Si Si Si H H Si Si Si Si Si Si Si Si Si Si Si Si Si Si Si Si Si H H", "substrate_atoms": 84, "positions_from_the_learned_potential_A": [[1.26, 1.24, 6.74], [4.07, 1.23, 6.73], [0.01, 9.51, 6.8], [5.33, 4.18, 6.58], [0.0, 0.57, 7.28], [2.67, 2.31, 7.79], [0.0, 7.88, 7.96], [0.0, 4.44, 8.02], [5.33, 0.65, 8.81], [5.32, 5.96, 8.45], [4.04, 3.84, 8.74], [1.3, 3.84, 8.74], [3.93, 8.65, 9.36], [1.4, 8.66, 9.35], [2.66, 6.53, 9.41], [2.66, 1.14, 9.52], [2.67, 7.94, 9.94], [0.0, 9.95, 10.49], [2.67, 4.65, 10.31], [2.66, 1.43, 10.99], [2.66, 8.18, 11.42], [2.66, 2.89, 11.39], [1.4, 0.75, 11.61], [3.93, 0.75, 11.61], [1.28, 5.57, 11.86], [4.05, 5.57, 11.86], [5.33, 3.45, 12.0], [0.0, 8.59, 12.07], [0.0, 4.89, 12.47], [2.66, 6.86, 13.02], [0.0, 1.64, 13.02], [0.0, 8.83, 13.57], [0.0, 5.13, 13.96], [0.0, 10.27, 14.04], [4.06, 8.14, 14.16], [1.27, 8.14, 14.16], [3.94, 2.56, 14.46], [1.39, 2.56, 14.46], [2.66, 0.43, 14.58], [2.66, 5.57, 14.65], [2.66, 1.87, 15.05], [0.0, 3.84, 15.6], [2.66, 9.06, 15.6], [2.66, 5.81, 16.15], [2.66, 2.11, 16.54], [2.66, 7.25, 16.62], [1.39, 5.12, 16.74], [3.94, 5.12, 16.74], [1.27, 9.98, 17.04], [4.06, 9.98, 17.04], [0.0, 7.86, 17.16], [0.0, 2.55, 17.23], [0.0, 9.29, 17.63], [2.66, 0.82, 18.18], [0.0, 6.04, 18.18], [0.0, 2.79, 18.72], [5.33, 9.53, 19.13], [5.3, 4.22, 19.21], [4.06, 2.08, 19.35], [1.28, 2.1, 19.35], [3.88, 6.88, 19.65], [1.36, 6.87, 19.67], [2.64, 4.72, 19.8], [2.68, 9.94, 19.76], [2.62, 6.17, 20.25], [5.22, 8.25, 20.73], [2.72, 2.95, 20.84], [2.51, 10.06, 21.25], [2.64, 6.33, 21.75], [2.7, 1.06, 21.83], [1.22, 9.49, 21.77], [3.72, 9.33, 21.94], [1.34, 3.63, 22.41], [4.12, 3.64, 22.51], [0.04, 1.47, 22.72], [5.32, 6.96, 22.31], [0.08, 2.97, 23.0], [2.58, 5.37, 23.54], [3.94, 0.24, 23.58], [5.16, 7.07, 23.8], [0.19, 3.07, 24.56], [0.57, 8.4, 24.34], [3.71, 7.19, 24.26], [0.58, 5.89, 24.42], [0.34, 3.03, 48.03], [4.57, 1.48, 46.71], [3.24, 2.79, 45.32], [4.55, 4.11, 43.93], [0.55, 2.8, 42.54], [4.55, 1.5, 41.15], [3.21, 2.8, 39.76], [4.55, 4.11, 38.37], [0.55, 2.8, 36.98], [4.55, 1.5, 35.58], [3.21, 2.8, 34.19], [4.55, 4.11, 32.8], [0.55, 2.8, 31.41], [4.55, 1.49, 30.06], [3.23, 2.74, 28.65], [4.52, 4.12, 27.32], [0.92, 3.3, 26.05], [0.69, 2.65, 49.42], [4.64, 4.08, 48.22], [0.34, 8.25, 48.03], [4.57, 6.7, 46.71], [3.24, 8.01, 45.32], [4.55, 9.33, 43.93], [0.55, 8.03, 42.54], [4.55, 6.72, 41.15], [3.21, 8.03, 39.76], [4.55, 9.33, 38.37], [0.55, 8.03, 36.98], [4.55, 6.72, 35.58], [3.21, 8.03, 34.19], [4.55, 9.33, 32.8], [0.55, 8.03, 31.41], [4.53, 6.74, 30.06], [3.27, 7.97, 28.57], [4.61, 9.34, 27.22], [1.1, 8.56, 25.93], [0.69, 7.88, 49.42], [4.64, 9.3, 48.22], [3.01, 5.64, 48.03], [1.91, 4.09, 46.71], [0.57, 5.4, 45.32], [1.89, 6.72, 43.93], [3.21, 5.41, 42.54], [1.88, 4.11, 41.15], [0.55, 5.41, 39.76], [1.88, 6.72, 38.37], [3.21, 5.41, 36.98], [1.88, 4.11, 35.58], [0.55, 5.41, 34.19], [1.88, 6.72, 32.8], [3.21, 5.41, 31.41], [1.86, 4.13, 29.98], [0.51, 5.52, 28.62], [1.91, 6.7, 27.13], [2.75, 4.83, 25.99], [3.36, 5.27, 49.42], [1.98, 6.69, 48.22], [3.01, 0.41, 48.03], [1.91, 9.32, 46.71], [0.57, 0.18, 45.32], [1.89, 1.5, 43.93], [3.21, 0.19, 42.54], [1.88, 9.33, 41.15], [0.55, 0.19, 39.76], [1.88, 1.5, 38.37], [3.21, 0.19, 36.98], [1.88, 9.33, 35.58], [0.55, 0.19, 34.19], [1.88, 1.5, 32.8], [3.21, 0.19, 31.41], [1.9, 9.32, 29.97], [0.54, 0.24, 28.63], [1.89, 1.49, 27.19], [2.87, 10.22, 25.91], [3.36, 0.04, 49.42], [1.98, 1.47, 48.22]], "relaxed_positions_A": [[1.26, 1.24, 6.74], [4.07, 1.23, 6.73], [0.01, 9.51, 6.8], [5.33, 4.18, 6.58], [0.0, 0.57, 7.28], [2.67, 2.31, 7.79], [0.0, 7.88, 7.96], [0.0, 4.44, 8.02], [5.33, 0.65, 8.81], [5.32, 5.96, 8.45], [4.04, 3.84, 8.74], [1.3, 3.84, 8.74], [3.93, 8.65, 9.36], [1.4, 8.66, 9.35], [2.66, 6.53, 9.41], [2.66, 1.14, 9.52], [2.67, 7.94, 9.94], [0.0, 9.95, 10.49], [2.67, 4.65, 10.31], [2.66, 1.43, 10.99], [2.66, 8.18, 11.42], [2.66, 2.89, 11.39], [1.4, 0.75, 11.61], [3.93, 0.75, 11.61], [1.28, 5.57, 11.86], [4.05, 5.57, 11.86], [5.33, 3.45, 12.0], [0.0, 8.59, 12.07], [0.0, 4.89, 12.47], [2.66, 6.86, 13.02], [0.0, 1.64, 13.02], [0.0, 8.83, 13.57], [0.0, 5.13, 13.96], [0.0, 10.27, 14.04], [4.06, 8.14, 14.16], [1.27, 8.14, 14.16], [3.94, 2.56, 14.46], [1.39, 2.56, 14.46], [2.66, 0.43, 14.58], [2.66, 5.57, 14.65], [2.66, 1.87, 15.05], [0.0, 3.84, 15.6], [2.66, 9.06, 15.6], [2.66, 5.81, 16.15], [2.66, 2.11, 16.54], [2.66, 7.25, 16.62], [1.39, 5.12, 16.74], [3.94, 5.12, 16.74], [1.27, 9.98, 17.04], [4.06, 9.98, 17.04], [0.0, 7.86, 17.16], [0.0, 2.55, 17.23], [0.0, 9.29, 17.63], [2.66, 0.82, 18.18], [0.0, 6.04, 18.18], [0.0, 2.79, 18.72], [5.32, 9.53, 19.12], [5.31, 4.23, 19.19], [4.07, 2.08, 19.34], [1.28, 2.1, 19.34], [3.89, 6.88, 19.63], [1.37, 6.87, 19.65], [2.64, 4.71, 19.78], [2.67, 9.94, 19.74], [2.63, 6.16, 20.23], [5.24, 8.24, 20.73], [2.73, 2.95, 20.86], [2.52, 10.07, 21.23], [2.65, 6.33, 21.73], [2.71, 1.06, 21.81], [1.24, 9.48, 21.76], [3.74, 9.33, 21.9], [1.33, 3.63, 22.39], [4.12, 3.62, 22.48], [0.06, 1.45, 22.71], [5.35, 6.95, 22.31], [0.08, 2.95, 22.98], [2.53, 5.41, 23.56], [4.0, 0.18, 23.59], [5.12, 7.09, 23.8], [0.15, 3.08, 24.54], [0.53, 8.42, 24.33], [3.67, 7.24, 24.2], [0.52, 5.91, 24.44], [0.33, 3.03, 48.02], [4.56, 1.49, 46.69], [3.23, 2.79, 45.31], [4.54, 4.12, 43.92], [0.54, 2.81, 42.53], [4.54, 1.51, 41.14], [3.2, 2.81, 39.75], [4.54, 4.12, 38.35], [0.54, 2.81, 36.96], [4.54, 1.51, 35.57], [3.2, 2.81, 34.18], [4.54, 4.12, 32.78], [0.54, 2.81, 31.39], [4.54, 1.5, 30.05], [3.21, 2.75, 28.64], [4.51, 4.13, 27.32], [0.9, 3.29, 26.03], [0.68, 2.66, 49.41], [4.63, 4.09, 48.2], [0.33, 8.26, 48.02], [4.56, 6.71, 46.69], [3.23, 8.02, 45.31], [4.54, 9.34, 43.92], [0.54, 8.03, 42.53], [4.54, 6.73, 41.14], [3.2, 8.03, 39.75], [4.54, 9.34, 38.35], [0.54, 8.03, 36.96], [4.54, 6.73, 35.57], [3.2, 8.03, 34.18], [4.54, 9.34, 32.78], [0.54, 8.03, 31.39], [4.53, 6.74, 30.06], [3.25, 7.96, 28.58], [4.61, 9.32, 27.23], [1.1, 8.57, 25.91], [0.68, 7.89, 49.41], [4.63, 9.31, 48.2], [3.0, 5.65, 48.02], [1.9, 4.1, 46.69], [0.56, 5.41, 45.31], [1.87, 6.73, 43.92], [3.2, 5.42, 42.53], [1.87, 4.12, 41.14], [0.54, 5.42, 39.75], [1.87, 6.73, 38.35], [3.2, 5.42, 36.96], [1.87, 4.12, 35.57], [0.54, 5.42, 34.18], [1.87, 6.73, 32.78], [3.2, 5.42, 31.39], [1.85, 4.13, 29.96], [0.5, 5.54, 28.61], [1.9, 6.7, 27.12], [2.72, 4.82, 26.0], [3.35, 5.27, 49.41], [1.96, 6.7, 48.2], [3.0, 0.42, 48.02], [1.9, 9.32, 46.69], [0.56, 0.18, 45.31], [1.87, 1.51, 43.92], [3.2, 0.2, 42.53], [1.87, 9.34, 41.14], [0.54, 0.2, 39.75], [1.87, 1.51, 38.35], [3.2, 0.2, 36.96], [1.87, 9.34, 35.57], [0.54, 0.2, 34.18], [1.87, 1.51, 32.78], [3.2, 0.2, 31.39], [1.89, 9.32, 29.95], [0.53, 0.25, 28.62], [1.88, 1.49, 27.16], [2.88, 10.21, 25.91], [3.35, 0.05, 49.41], [1.96, 1.47, 48.2]], "largest_force_eV_per_A": 0.046}, "notes_on_the_results": {"warnings": ["Alone, the slab of Si has states deep in its gap, as a face that isn't fully reconstructed does. Its bare levels, the dipole and the work may therefore be far from a real surface's.", "The interface has rearranged, moving an atom of In in InPO₄ by 1.4 Å. The work includes that, and another search could end elsewhere."]}, "run_times": ["structure search with the learned potential PET-MAD and D3 (160 atoms): 562 s on 16 vCPUs (AMD EPYC).", "r²SCAN+rVV10 potentials and edges of a bulk crystal in our DFT code, 2 runs (2 to 12 atoms): 5 to 8 s each on 16 vCPUs (AMD EPYC, Intel Xeon).", "HSE06 band edges of a bulk crystal in our DFT code, 2 runs (2 to 12 atoms): 6 to 18 s each on 16 vCPUs (AMD EPYC, Intel Xeon).", "r²SCAN+rVV10 relaxation of a slab in our DFT code, 3 runs (76 to 160 atoms): 57 to 322 s each on 16 vCPUs (AMD EPYC).", "r²SCAN+rVV10 single point of a slab in our DFT code, 3 runs (76 to 160 atoms): 17 to 120 s each on 16 vCPUs (AMD EPYC, Intel Xeon)."]}